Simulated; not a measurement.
{"series": "Wet etching by HF with H₃O⁺, with 3 further water molecules: Si(CH₃)₂R–OSiH₃", "what_changes": "the group R on the centre", "about": "These values are gathered from the members' own records, and the series may have further members that aren't given here. A pair of members is compared in the methods that have both. The methods disagree on it if two put it in opposite orders, each by more than any stated margin, and it's otherwise too close to tell if one is within that margin. Signs are counted likewise. A percentage is null where the mean size is within the margin. Agreement between methods doesn't show that they're right.", "quantities": [{"quantity": "the free-energy barrier at 25 °C, in kJ/mol, as the largest rise from the separate reactants, their complex or an intermediate", "methods_and_checks": ["Each cluster is a free molecule, whose name gives the bond that breaks after a dash, or as atoms 1 and 2 of its SMILES, and one step's rate isn't a film's etch rate. The functionals' values are def2-TZVPD single points by PySCF 2.15.1, in SMD water unless another continuum is named, on B3LYP-D4's structures, which a learned potential proposed, and with B3LYP-D4's vibrations. Any CCSD(T) is Psi4 1.11's DLPNO, with MP2's correction to the basis limit and ωB97M-V's solvation. The separate reactants are the cluster alone, and the etchant with its waters, each at 1 mol/L but for water, which is pure. Every method's barrier is along the path whose top is the lowest found by ωB97M-V, though it may start from a minimum beside that path, and every method's highest free energy is on that same path, which needn't be the lowest by the other methods. These calculations missed their check against measurements. ωB97M-V's barriers are 13 kJ/mol (17%) off on average for molecules in water, and order 49 of 53 clearly different pairs rightly, but its differences are about as far off as the measured ones are large. Against films' etch rates it's 27 kJ/mol (30%) off for Si, Ge and their compounds, and 44 (54%) too low for metals' oxides. It orders only 24 of 35 clear pairs of films rightly, and wrongly makes nitride faster than silica in dilute HF, and Ge slower than Si in H₂O₂.", "The etchant's parts start together, and the cost of bringing them together from a dilute bath is left out."], "members": [{"member": "SiH(CH₃)₂–OSiH₃", "note": "Direct. Its zero leaves out the coming together of HF and H₃O⁺ from a dilute bath, whose free energy is +21 kJ/mol by ωB97M-V at 1 mol/L, from three waters round each.", "ωB97M-V": 70.7, "PBE0-D3(BJ)": 74.5, "r²SCAN-D4": 71.5, "LC-ωPBE-D3(BJ)": 71.5, "ωB97M-V in C-PCM": 90.8}, {"member": "Si(CH₃)₃–OSiH₃", "note": "Direct. Its zero leaves out the coming together of HF and H₃O⁺ from a dilute bath, whose free energy is +21 kJ/mol by ωB97M-V at 1 mol/L, from three waters round each.", "ωB97M-V": 79.5, "PBE0-D3(BJ)": 86.4, "r²SCAN-D4": 85.5, "LC-ωPBE-D3(BJ)": 83.8, "CCSD(T)": 87.6, "ωB97M-V in C-PCM": 80.7}, {"member": "Si(C₂H₅)(CH₃)₂–OSiH₃", "note": "Direct. Its zero leaves out the coming together of HF and H₃O⁺ from a dilute bath, whose free energy is +21 kJ/mol by ωB97M-V at 1 mol/L, from three waters round each.", "ωB97M-V": 79.4, "PBE0-D3(BJ)": 87.1, "r²SCAN-D4": 86.1, "LC-ωPBE-D3(BJ)": 84.2, "ωB97M-V in C-PCM": 81.2}, {"member": "Si(C(CH₃)₃)(CH₃)₂–OSiH₃", "note": "Direct. Its zero leaves out the coming together of HF and H₃O⁺ from a dilute bath, whose free energy is +21 kJ/mol by ωB97M-V at 1 mol/L, from three waters round each.", "ωB97M-V": 99.3, "PBE0-D3(BJ)": 111.6, "r²SCAN-D4": 107.7, "LC-ωPBE-D3(BJ)": 108.6, "ωB97M-V in C-PCM": 102.8}, {"member": "Si(CH=CH₂)(CH₃)₂–OSiH₃", "note": "Direct. Its zero leaves out the coming together of HF and H₃O⁺ from a dilute bath, whose free energy is +21 kJ/mol by ωB97M-V at 1 mol/L, from three waters round each.", "ωB97M-V": 79.0, "PBE0-D3(BJ)": 84.4, "r²SCAN-D4": 83.7, "LC-ωPBE-D3(BJ)": 82.8, "ωB97M-V in C-PCM": 83.0}, {"member": "Si(CH₂CH₂CF₃)(CH₃)₂–OSiH₃", "note": "Direct. Its zero leaves out the coming together of HF and H₃O⁺ from a dilute bath, whose free energy is +21 kJ/mol by ωB97M-V at 1 mol/L, from three waters round each.", "ωB97M-V": 81.7, "PBE0-D3(BJ)": 89.1, "r²SCAN-D4": 87.7, "LC-ωPBE-D3(BJ)": 86.2, "ωB97M-V in C-PCM": 85.7}, {"member": "Si(CH₂Cl)(CH₃)₂–OSiH₃", "note": "Direct. Its zero leaves out the coming together of HF and H₃O⁺ from a dilute bath, whose free energy is +21 kJ/mol by ωB97M-V at 1 mol/L, from three waters round each.", "ωB97M-V": 81.6, "PBE0-D3(BJ)": 86.5, "r²SCAN-D4": 81.2, "LC-ωPBE-D3(BJ)": 85.9, "ωB97M-V in C-PCM": 91.0}], "agreement": {"margin": 4.0, "all methods": {"on_each_member's_sign": {"agree": 7, "disagree": 0}, "on_each_pair's_order": {"agree": 6, "disagree": 7, "too_close_to_tell": 8}}, "PBE0-D3(BJ) against ωB97M-V": {"on_each_member's_sign": {"agree": 7, "disagree": 0}, "on_each_pair's_order": {"agree": 11, "disagree": 0, "too_close_to_tell": 10}, "mean_difference": 6.91, "mean_absolute_difference_as_percent_of_the_mean_size": 8.5, "mean_absolute_difference_in_changes_between_members_as_percent_of_their_mean_size": 35.4}, "r²SCAN-D4 against ωB97M-V": {"on_each_member's_sign": {"agree": 7, "disagree": 0}, "on_each_pair's_order": {"agree": 11, "disagree": 0, "too_close_to_tell": 10}, "mean_difference": 4.6, "mean_absolute_difference_as_percent_of_the_mean_size": 5.8, "mean_absolute_difference_in_changes_between_members_as_percent_of_their_mean_size": 42.3}, "LC-ωPBE-D3(BJ) against ωB97M-V": {"on_each_member's_sign": {"agree": 7, "disagree": 0}, "on_each_pair's_order": {"agree": 11, "disagree": 0, "too_close_to_tell": 10}, "mean_difference": 4.54, "mean_absolute_difference_as_percent_of_the_mean_size": 5.6, "mean_absolute_difference_in_changes_between_members_as_percent_of_their_mean_size": 29.7}, "ωB97M-V in C-PCM against ωB97M-V": {"on_each_member's_sign": {"agree": 7, "disagree": 0}, "on_each_pair's_order": {"agree": 6, "disagree": 4, "too_close_to_tell": 11}, "mean_difference": 6.29, "mean_absolute_difference_as_percent_of_the_mean_size": 7.7, "mean_absolute_difference_in_changes_between_members_as_percent_of_their_mean_size": 77.5}}}, {"quantity": "the path's highest free energy above the separate reactants at 25 °C, in kJ/mol", "methods_and_checks": ["Each cluster is a free molecule, whose name gives the bond that breaks after a dash, or as atoms 1 and 2 of its SMILES, and one step's rate isn't a film's etch rate. The functionals' values are def2-TZVPD single points by PySCF 2.15.1, in SMD water unless another continuum is named, on B3LYP-D4's structures, which a learned potential proposed, and with B3LYP-D4's vibrations. Any CCSD(T) is Psi4 1.11's DLPNO, with MP2's correction to the basis limit and ωB97M-V's solvation. The separate reactants are the cluster alone, and the etchant with its waters, each at 1 mol/L but for water, which is pure. Every method's barrier is along the path whose top is the lowest found by ωB97M-V, though it may start from a minimum beside that path, and every method's highest free energy is on that same path, which needn't be the lowest by the other methods. These calculations missed their check against measurements. ωB97M-V's barriers are 13 kJ/mol (17%) off on average for molecules in water, and order 49 of 53 clearly different pairs rightly, but its differences are about as far off as the measured ones are large. Against films' etch rates it's 27 kJ/mol (30%) off for Si, Ge and their compounds, and 44 (54%) too low for metals' oxides. It orders only 24 of 35 clear pairs of films rightly, and wrongly makes nitride faster than silica in dilute HF, and Ge slower than Si in H₂O₂.", "The etchant's parts start together, and the cost of bringing them together from a dilute bath is left out."], "members": [{"member": "SiH(CH₃)₂–OSiH₃", "ωB97M-V": 70.7, "PBE0-D3(BJ)": 74.5, "r²SCAN-D4": 71.5, "LC-ωPBE-D3(BJ)": 71.5, "ωB97M-V in C-PCM": 90.8}, {"member": "Si(CH₃)₃–OSiH₃", "ωB97M-V": 79.5, "PBE0-D3(BJ)": 86.4, "r²SCAN-D4": 85.5, "LC-ωPBE-D3(BJ)": 83.8, "CCSD(T)": 87.6, "ωB97M-V in C-PCM": 80.7}, {"member": "Si(C₂H₅)(CH₃)₂–OSiH₃", "ωB97M-V": 79.4, "PBE0-D3(BJ)": 87.1, "r²SCAN-D4": 86.1, "LC-ωPBE-D3(BJ)": 84.2, "ωB97M-V in C-PCM": 81.2}, {"member": "Si(C(CH₃)₃)(CH₃)₂–OSiH₃", "ωB97M-V": 99.3, "PBE0-D3(BJ)": 111.6, "r²SCAN-D4": 107.7, "LC-ωPBE-D3(BJ)": 108.6, "ωB97M-V in C-PCM": 102.8}, {"member": "Si(CH=CH₂)(CH₃)₂–OSiH₃", "ωB97M-V": 79.0, "PBE0-D3(BJ)": 84.4, "r²SCAN-D4": 83.7, "LC-ωPBE-D3(BJ)": 82.8, "ωB97M-V in C-PCM": 83.0}, {"member": "Si(CH₂CH₂CF₃)(CH₃)₂–OSiH₃", "ωB97M-V": 81.7, "PBE0-D3(BJ)": 89.1, "r²SCAN-D4": 87.7, "LC-ωPBE-D3(BJ)": 86.2, "ωB97M-V in C-PCM": 85.7}, {"member": "Si(CH₂Cl)(CH₃)₂–OSiH₃", "ωB97M-V": 81.6, "PBE0-D3(BJ)": 86.5, "r²SCAN-D4": 81.2, "LC-ωPBE-D3(BJ)": 85.9, "ωB97M-V in C-PCM": 91.0}], "agreement": {"margin": 4.0, "all methods": {"on_each_member's_sign": {"agree": 7, "disagree": 0}, "on_each_pair's_order": {"agree": 6, "disagree": 7, "too_close_to_tell": 8}}, "PBE0-D3(BJ) against ωB97M-V": {"on_each_member's_sign": {"agree": 7, "disagree": 0}, "on_each_pair's_order": {"agree": 11, "disagree": 0, "too_close_to_tell": 10}, "mean_difference": 6.91, "mean_absolute_difference_as_percent_of_the_mean_size": 8.5, "mean_absolute_difference_in_changes_between_members_as_percent_of_their_mean_size": 35.4}, "r²SCAN-D4 against ωB97M-V": {"on_each_member's_sign": {"agree": 7, "disagree": 0}, "on_each_pair's_order": {"agree": 11, "disagree": 0, "too_close_to_tell": 10}, "mean_difference": 4.6, "mean_absolute_difference_as_percent_of_the_mean_size": 5.8, "mean_absolute_difference_in_changes_between_members_as_percent_of_their_mean_size": 42.3}, "LC-ωPBE-D3(BJ) against ωB97M-V": {"on_each_member's_sign": {"agree": 7, "disagree": 0}, "on_each_pair's_order": {"agree": 11, "disagree": 0, "too_close_to_tell": 10}, "mean_difference": 4.54, "mean_absolute_difference_as_percent_of_the_mean_size": 5.6, "mean_absolute_difference_in_changes_between_members_as_percent_of_their_mean_size": 29.7}, "ωB97M-V in C-PCM against ωB97M-V": {"on_each_member's_sign": {"agree": 7, "disagree": 0}, "on_each_pair's_order": {"agree": 6, "disagree": 4, "too_close_to_tell": 11}, "mean_difference": 6.29, "mean_absolute_difference_as_percent_of_the_mean_size": 7.7, "mean_absolute_difference_in_changes_between_members_as_percent_of_their_mean_size": 77.5}}}]}